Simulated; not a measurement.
{"property": "segregation of a dopant, solute or vacancy to a planar fault", "host": "Mo", "host_structure": "bcc", "fault": "top of the slip by 1/2[1 1 -1] on (1 1 2)", "guest": "Al on a site of Mo", "series": ["Guests on sites of Mo at the top of the slip by 1/2[1 1 -1] on (1 1 2) in bcc Mo"], "definition": "A segregation energy is that of the cell with the guest at a site, less that with it at the reference, 11.0 Å from the fault's middle. A negative one means that the fault binds the guest. The crystal has slipped by 0.43 of the vector, where its energy is highest, so a negative one lowers the barrier to slip.", "method": "r²SCAN, with plane waves and PAW, in a fixed periodic cell of 102 sites, in which the faults lie 22 Å apart and the guest 8.9 Å from its images. The learned potential PET-MAD, which knows no charge, relaxed 15 starts, with the guest or its neighbours pushed off each site. r²SCAN relaxed every atom, from each ideal site, keeping each start's symmetry, with each atomic plane's centre held sideways. The plane waves faded out smoothly about a cutoff of 450 eV, with Gaussian smearing of 0.2 eV, and energies are taken to zero width. It was relaxed on 4×4×1 k-points, and its energy is on 7×7×2. The DFT code's search for lower electronic states ran on each final structure, on the coarser mesh, and included magnetic ones. PBEsol and RPBE repeated the main sites as single points on r²SCAN's structures, at 300 and 300 eV. The structures were scaled by 0.993 for PBEsol and 1.008 for RPBE, which brings the pure host to that functional's own volume. There is no spin–orbit coupling, and no vibration or temperature. Neighbours are listed out to 3.33 Å, or to 1.22 times the nearest one's distance if that is more.", "known_errors": "These segregation energies haven't been checked against measurements. Wider or longer cells, or denser k-meshes, moved the energies of ten substitutional solutes in nonmagnetic elemental metals by 0.005 eV (5%) on average, and at most by 0.02. Larger cells weren't tried in compounds. A search with three times the starts and no symmetry changed one of 13 cases drawn at random, none of them an interstitial, by over 0.01 eV. That was Ni in TiN, by 0.06, which can leave its site in several directions. A metal's expansion is an estimate, corrected by the finer mesh's stress and a guessed stiffness, and can differ by 0.05 Å from its relaxed structure's.", "segregation_energy_on_the_site_nearest_the_fault's_middle_eV": {"r2SCAN": -0.393, "PBEsol": -0.364, "RPBE": -0.363}, "agreement": "The methods agree on the sign. They span 0.03, or 8% of their mean size.", "sites": [{"height_ang": -0.75, "segregation_energy_eV": {"r2SCAN": -0.393, "PBEsol": -0.364, "RPBE": -0.363}, "r2SCAN": {"without_the_guest": {"neighbours_ang": "2 Mo at 2.701, 3 Mo at 2.724, 2 Mo at 2.729, 1 Mo at 2.857, 3 Mo at 3.147", "bader_charge_e": -0.03}, "neighbours_ang": "1 Mo at 2.675, 3 Mo at 2.695, 1 Mo at 2.699, 1 Mo at 2.791, 1 Mo at 2.814, 1 Mo at 2.852, 1 Mo at 3.062, 2 Mo at 3.075", "move_off_the_site_ang": 0.07, "bader_charge_e": 1.06, "segregation_on_the_coarser_mesh_eV": -0.386}}, {"height_ang": -2.03, "segregation_energy_eV": {"r2SCAN": -0.158, "PBEsol": -0.121, "RPBE": -0.128}, "r2SCAN": {"without_the_guest": {"neighbours_ang": "1 Mo at 2.715, 4 Mo at 2.727, 2 Mo at 2.730, 1 Mo at 2.857, 1 Mo at 3.139, 4 Mo at 3.150", "bader_charge_e": 0.02}, "neighbours_ang": "3 Mo at 2.754, 1 Mo at 2.759, 2 Mo at 2.768, 2 Mo at 2.788, 2 Mo at 3.096, 1 Mo at 3.106, 2 Mo at 3.125", "move_off_the_site_ang": 0.01, "bader_charge_e": 0.98, "segregation_on_the_coarser_mesh_eV": -0.172}}, {"height_ang": -3.32, "segregation_energy_eV": {"r2SCAN": 0.08}, "r2SCAN": {"without_the_guest": {"neighbours_ang": "1 Mo at 2.715, 3 Mo at 2.722, 4 Mo at 2.730, 1 Mo at 3.139, 3 Mo at 3.145, 2 Mo at 3.152", "bader_charge_e": 0.01}, "neighbours_ang": "1 Mo at 2.743, 3 Mo at 2.753, 2 Mo at 2.760, 2 Mo at 2.766, 1 Mo at 3.063, 1 Mo at 3.093, 2 Mo at 3.109, 2 Mo at 3.118", "move_off_the_site_ang": 0.01, "bader_charge_e": 1.0, "segregation_on_the_coarser_mesh_eV": 0.065}}, {"height_ang": -9.74, "segregation_energy_eV": {"r2SCAN": -0.025}, "r2SCAN": {"without_the_guest": {"neighbours_ang": "7 Mo at 2.728, 1 Mo at 2.732, 5 Mo at 3.150, 1 Mo at 3.154", "bader_charge_e": 0.0}, "neighbours_ang": "3 Mo at 2.756, 5 Mo at 2.760, 2 Mo at 3.111, 4 Mo at 3.117", "move_off_the_site_ang": 0.0, "bader_charge_e": 1.02, "segregation_on_the_coarser_mesh_eV": -0.068}}, {"height_ang": -11.03, "role": "the reference", "stands_at_eV": 0.0, "r2SCAN": {"without_the_guest": {"neighbours_ang": "8 Mo at 2.729, 6 Mo at 3.150", "bader_charge_e": 0.0}, "neighbours_ang": "2 Mo at 2.754, 6 Mo at 2.761, 2 Mo at 3.111, 4 Mo at 3.116", "move_off_the_site_ang": 0.0, "bader_charge_e": 1.01}}], "relaxation_volume_at_the_reference_from_the_cell's_pressure_r2SCAN_ang3": -1.2, "clean_fault_r2SCAN": {"energy_mJ_per_m2": 1591, "expansion_along_the_normal_ang": 0.18, "volume_for_each_site_ang3": 15.77}, "perfect_crystal_r2SCAN": {"space_group": "Im-3m (229)", "unstrained_cell_to_which_the_indices_refer": {"a_ang": 3.151, "b_ang": 3.151, "c_ang": 3.151, "alpha": 90.0, "beta": 90.0, "gamma": 90.0}, "bulk_modulus_at_fixed_shape_and_sites_GPa": 272}, "structures_r2SCAN": {"about": "The atoms are those nearest the guest, in Å from it, with z along the fault's normal.", "cell_ang": [[0.0, -8.912, 0.0], [8.186, 4.456, 0.0], [0.646, -2.228, 22.051]], "at_a_height_of_-0.75_ang": ["Al 0.000 0.000 0.000", "Mo 0.919 0.001 -2.512", "Mo -0.281 2.201 1.529", "Mo -0.293 -2.201 1.528", "Mo -0.905 -2.241 -1.198", "Mo -0.906 2.243 -1.198", "Mo -2.790 -0.003 0.066", "Mo 2.814 0.006 0.060", "Mo 0.633 0.002 2.781", "Mo -1.809 0.002 -2.471", "Mo 1.798 -2.197 -1.180", "Mo 1.798 2.199 -1.178", "Mo -2.105 0.001 2.874", "Mo 2.474 -2.259 1.586", "Mo 2.477 2.266 1.586", "Mo -2.994 2.231 1.569", "Mo -2.996 -2.230 1.573", "Mo -0.007 -2.233 -3.768", "Mo -0.007 2.237 -3.768", "Mo 3.356 0.001 2.831", "Mo 3.641 0.001 -2.497", "Mo -3.637 -2.216 -1.211", "Mo -3.636 2.219 -1.210", "Mo -0.004 -4.455 0.063", "Mo -1.176 2.229 4.126", "Mo -1.175 -2.226 4.128", "Mo 1.547 -2.227 4.131", "Mo 1.549 2.229 4.132"], "at_the_reference": ["Al 0.000 0.000 0.000", "Mo 0.912 0.001 -2.599", "Mo -0.912 -0.001 2.599", "Mo 0.911 2.258 1.296", "Mo -0.911 -2.258 -1.296", "Mo 0.911 -2.260 1.298", "Mo -0.911 2.260 -1.298", "Mo 2.762 0.000 0.002", "Mo -2.762 0.000 -0.002", "Mo 1.799 0.000 2.537", "Mo -1.799 0.000 -2.537", "Mo 1.810 -2.197 -1.267", "Mo -1.810 2.197 1.267", "Mo 1.812 2.196 -1.267", "Mo -1.812 -2.196 1.267", "Mo 3.629 -2.229 1.289", "Mo -3.629 2.229 -1.289", "Mo 3.629 2.230 1.290", "Mo -3.629 -2.230 -1.290", "Mo 0.000 -4.456 0.000", "Mo 0.000 -2.236 -3.860", "Mo -3.645 0.001 2.573", "Mo 3.645 -0.001 -2.573", "Mo 0.000 2.236 3.860", "Mo 0.001 2.235 -3.861", "Mo -0.001 -2.235 3.861"]}, "run_times": ["r²SCAN relaxation of the perfect crystal, in the DFT code (1 atoms): 13 s on 8 vCPUs (AMD EPYC).", "r²SCAN single points of the perfect crystal, in the DFT code, in which at least one calculation stopped for want of memory (17 atoms): 650 s on 8 vCPUs (AMD EPYC).", "r²SCAN relaxations and single points along a slip, in the DFT code, 2 runs (17 atoms): 301 to 2,166 s each on 16 vCPUs (AMD EPYC).", "a search of a guest's sites and forms on the learned potential PET-MAD (102 atoms): 49 s on 16 vCPUs (AMD EPYC).", "r²SCAN runs of the wide cell without a guest, in the DFT code, 2 runs (102 atoms): 277 to 820 s each on 16 vCPUs (AMD EPYC, Intel Xeon).", "r²SCAN relaxation and single point of a guest at one site, in the DFT code, 5 runs (102 atoms): 1,876 to 3,951 s each on 16 vCPUs (AMD EPYC 9755, Intel Xeon, Intel Xeon 6975P-C).", "PBEsol search for the perfect crystal's volume, in the DFT code (1 atoms): 5 s on 8 vCPUs (AMD EPYC).", "PBEsol single points on r²SCAN's structures, in the DFT code, 3 runs (102 atoms): 517 to 910 s each on 16 vCPUs (Intel Xeon 6975P-C).", "RPBE search for the perfect crystal's volume, in the DFT code (1 atoms): 6 s on 8 vCPUs (AMD EPYC).", "RPBE single points on r²SCAN's structures, in the DFT code, 3 runs (102 atoms): 506 to 717 s each on 16 vCPUs (Intel Xeon, Intel Xeon 6975P-C)."]}